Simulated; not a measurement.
{"material": "R-3m CuAlO₂(01-12) on F-43m LiAlSi(110)", "family": "junctions of semiconductors and insulators", "design": {"substrate": "LiAlSi", "film": "CuAlO2", "fit": 1}, "method": "One abrupt interface between two stoichiometric slabs in vacuum, at 0 K, with the film strained to the substrate. Indices are on the axes of each space group's standard setting. Each crystal was relaxed beforehand in r²SCAN+rVV10 in VASP. The learned potential PET-MAD ranked its faces and endings, and with D3 chose the arrangement, and but for magnetic metals and some other magnets set the film's thinning and inner displacements and each slab's far face, which DFT holds as they are. r²SCAN+rVV10 in our DFT code (PAW, 480 eV, dipole correction) relaxed up to 6 Å on each side of the interface, and the same atoms of each slab alone, for up to three pairs of endings. The values are those of the pair with the highest work of separation less the cost of its two cuts, which is the potential's less what the bare slabs gain in DFT. Band edges are those of the unstrained bulk crystals in HSE06, plus any spin–orbit shift from r²SCAN in VASP, lined up by the atoms' potentials in each slab's middle, and followed to the interface along any field there.", "check_against_measurements": {"summary": "The valence offsets were compared with published measurements on 103 pairs, whatever face was measured, and the conduction offsets on 40, many of them derived from measured gaps. They were 0.91 and 0.93 eV off (root mean square). Half of the valence offsets were within 0.38 eV, but 19 missed by over 1 eV, and the worst by 3.9 eV. Sorted afterwards, those with a face that is said to be made neutral by a partly filled plane, or with a warning of a field, did no better than predicting no change, and those with a gap of over 6 eV were about 1.2 eV off. The work and the dipole are unchecked. About a fifth of the library was added after this comparison: most of its magnets, ordered alloys and semimetals, every crystal of over 24 atoms, and those with Pr, Nd or a noble gas.", "properties": {"valence offset": {"bar": "missed, with a mean error in a change of 0.92 eV, against a bar of 0.35 and 1.76 for predicting no change", "least_change_taken_as_resolved": "0.95 eV"}, "conduction offset": {"bar": "missed, with a mean error in a change of 0.70 eV, against a bar of 0.35 and 1.42 for predicting no change", "least_change_taken_as_resolved": "0.95 eV"}}}, "known_limit": "Our DFT code often warns that a k-mesh, which is shifted off Γ, lacks the crystal's symmetry. For 107 bulk crystals with that warning, the HSE06 gaps were within 0.1 eV of VASP's. Its effect on the slabs is untested.", "warnings": ["Nothing tests how far the two crystals would react in time, or whether this interface could be grown. Other faces, endings or oxygen contents can give very different values."], "caution": "Some of these results are doubtful; see the notes after them.", "substrate": {"formula": "LiAlSi", "space_group": "F-43m", "lattice_lengths_A": [5.909, 5.909, 5.909], "face": "(110)", "cells_in_the_ending": 1, "outer_planes_before_relaxing": "LiAlSi, LiAlSi at 2.1 Å", "on_the_relaxed_bare_face": "each element's outermost atom lies at a depth of 0.0 Å for Li, 0.3 Å for Si and 0.8 Å for Al", "hse06_gap_eV": 0.46, "r2scan_rvv10_gap_without_spin_orbit_coupling_eV": 0.27, "spin_orbit_coupling_included": false, "bare_ionisation_energy_eV": 4.07, "bare_electron_affinity_eV": 3.6}, "film": {"formula": "CuAlO2", "space_group": "R-3m", "lattice_lengths_A": [2.834, 2.834, 16.945], "face": "(01-12)", "cells_in_the_ending": 1, "outer_planes_before_relaxing": "O, CuAl at 0.5 Å, O at 1.0 Å, O at 2.4 Å", "on_the_relaxed_bare_face": "each element's outermost atom lies at a depth of 0.0 Å for O, 0.5 Å for Cu and 0.6 Å for Al", "note": "The lattice lengths are the unstrained crystal's, and the bare levels the strained film's.", "hse06_gap_eV": 3.5, "r2scan_rvv10_gap_without_spin_orbit_coupling_eV": 2.24, "spin_orbit_coupling_included": true, "bare_ionisation_energy_eV": 5.93, "bare_electron_affinity_eV": 2.43}, "fit": "3 cells of CuAlO₂(01-12) on 2 of LiAlSi(110), with [01-1-1] along [001], in 49.4 Å² and 162 atoms; the film is strained by +0.5% and −1.7% in the plane and +0.4% along its normal", "values": {"valence_offset_eV": -1.97, "conduction_offset_eV": 1.07, "work_of_separation_J_per_m2": 1.23, "shortest_distance_across_A": 1.85, "interface_dipole_eV": -0.1, "alignment": "straddling (type I), with the lower conduction edge in LiAlSi and the higher valence edge in LiAlSi"}, "standard_errors": {}, "definitions": {"valence_offset_eV": "The film's valence edge less the substrate's.", "conduction_offset_eV": "The film's conduction edge less the substrate's.", "work_of_separation_J_per_m2": "The energy to part the interface into two relaxed slabs, with the film still strained.", "shortest_distance_across_A": "The shortest distance between an atom of the substrate and one of the film.", "interface_dipole_eV": "How far joining raises the film's levels against the substrate's, from where a common vacuum level puts them."}, "search": ["the learned potential PET-MAD, with D3's dispersion, relaxed 32 placings, and has a work of separation of 1.36 J/m² for this one", "LiAlSi ends, before relaxing and in one cell of its face, in LiAlSi, LiAlSi at 2.1 Å", "CuAlO₂ ends, before relaxing and in one cell of its face, in O, CuAl at 0.5 Å, O at 1.0 Å, O at 2.4 Å"], "other_endings": [], "bonding": "shortest distance across 1.85 Å (O–Al, the film's atom first); contacts within 1.17 times their covalent radii and 0.7 Å of both atoms' shortest: O–Al 6.1 per nm² at 1.85–1.88 Å, O–Li 2.0 per nm² at 2.01 Å, Cu–Si 8.1 per nm² at 2.20–2.40 Å, Cu–Li 6.1 per nm² at 2.29–2.63 Å, Cu–Al 6.1 per nm² at 2.43–2.56 Å", "structure": {"cell_A": [[0.0, 5.909, 0.0], [-8.356, 0.0, 0.0], [0.0, 0.0, 53.76]], "symbols": "Li Al Si Li Al Si Li Al Si Li Al Si Li Al Si Li Al Si Li Al Si Li Al Si Li Al Si Li Al Si Li Al Si Li Al Si Li Al Si Li Al Si Li Al Si Li Al Si Li Al Si Li Al Si Li Al Si Li Al Si Li Al Si Li Al Si O Cu Al O O Cu Al O O Cu Al O O Cu Al O O Cu Al O O Cu Al O O Cu Al O O Cu Al O O Cu Al O O Cu Al O O Cu Al O O Cu Al O O Cu Al O O Cu Al O O Cu Al O O Cu Al O O Cu Al O O Cu Al O O Cu Al O O Cu Al O O Cu Al O O Cu Al O O Cu Al O O Cu Al O", "substrate_atoms": 66, "positions_from_the_learned_potential_A": [[-4.18, 0.16, 6.54], [-8.35, 3.34, 7.33], [-2.09, 4.47, 6.79], [-2.09, 2.92, 8.99], [-2.08, 5.86, 8.9], [-8.35, 1.43, 8.93], [-4.18, 0.01, 11.03], [-4.18, 2.97, 11.02], [-2.09, 4.44, 11.04], [-2.09, 2.95, 13.11], [-2.09, 0.0, 13.11], [-4.18, 1.48, 13.11], [-0.0, 5.91, 15.19], [-4.18, 2.95, 15.19], [-2.09, 4.43, 15.19], [-2.09, 2.95, 17.28], [-2.09, 0.0, 17.28], [-4.18, 1.48, 17.28], [-4.18, 0.0, 19.37], [-0.0, 2.95, 19.37], [-2.09, 4.43, 19.37], [-2.09, 2.95, 21.46], [-2.09, 5.91, 21.46], [-0.0, 1.48, 21.46], [-4.18, 0.02, 23.61], [-4.18, 2.94, 23.59], [-2.11, 4.44, 23.52], [-2.12, 2.95, 25.62], [-2.04, 0.02, 25.59], [-4.18, 1.48, 25.76], [-4.18, 5.41, 27.4], [-4.19, 2.7, 28.18], [-1.85, 4.44, 27.58], [-8.35, 0.16, 6.54], [-4.18, 3.34, 7.33], [-6.27, 4.47, 6.79], [-6.27, 2.92, 8.99], [-6.26, 5.86, 8.9], [-4.17, 1.43, 8.93], [-8.36, 0.01, 11.03], [-8.35, 2.97, 11.02], [-6.27, 4.44, 11.04], [-6.27, 2.95, 13.11], [-6.27, 0.0, 13.11], [0.0, 1.48, 13.11], [-4.18, 5.91, 15.19], [0.0, 2.95, 15.19], [-6.27, 4.43, 15.19], [-6.27, 2.95, 17.28], [-6.27, 0.0, 17.28], [0.0, 1.48, 17.28], [0.0, 0.0, 19.37], [-4.18, 2.95, 19.37], [-6.27, 4.43, 19.37], [-6.27, 2.95, 21.46], [-6.27, 5.91, 21.46], [-4.18, 1.48, 21.46], [-0.0, 5.87, 23.49], [-0.0, 3.0, 23.5], [-6.25, 4.44, 23.52], [-6.25, 2.95, 25.62], [-6.32, 0.02, 25.59], [-0.0, 1.49, 25.44], [-8.35, 0.33, 27.55], [-0.01, 2.84, 27.54], [-6.51, 4.43, 27.58], [-6.97, 1.08, 47.22], [-6.97, 5.19, 46.74], [-5.58, 2.07, 46.66], [-6.97, 3.36, 46.32], [-5.58, 1.82, 44.82], [-5.58, 0.02, 44.35], [-6.97, 2.99, 44.38], [-5.58, 4.15, 43.88], [-6.97, 2.54, 42.51], [-6.97, 0.75, 42.01], [-5.58, 3.7, 42.01], [-6.97, 4.86, 41.49], [-5.58, 3.23, 40.16], [-5.58, 1.44, 39.64], [-6.97, 4.39, 39.64], [-5.58, 5.55, 39.12], [-6.97, 3.92, 37.79], [-6.97, 2.12, 37.27], [-5.58, 5.08, 37.27], [-6.97, 0.33, 36.75], [-5.58, 4.6, 35.43], [-5.58, 2.81, 34.91], [-6.97, 5.76, 34.91], [-5.58, 1.02, 34.38], [-6.98, 5.29, 33.06], [-6.97, 3.49, 32.52], [-5.59, 0.52, 32.57], [-6.97, 1.72, 31.9], [-5.59, 5.86, 30.81], [-5.44, 4.48, 29.48], [-6.93, 1.09, 30.1], [-5.45, 1.85, 29.28], [-1.4, 1.08, 47.22], [-1.4, 5.19, 46.74], [-0.01, 2.07, 46.66], [-1.4, 3.36, 46.32], [-0.01, 1.82, 44.82], [-0.01, 0.02, 44.35], [-1.4, 2.99, 44.38], [-0.01, 4.15, 43.88], [-1.4, 2.54, 42.51], [-1.4, 0.75, 42.01], [-0.01, 3.7, 42.01], [-1.4, 4.86, 41.49], [-0.01, 3.23, 40.16], [-0.01, 1.44, 39.64], [-1.4, 4.39, 39.64], [-0.01, 5.55, 39.12], [-1.4, 3.92, 37.79], [-1.4, 2.12, 37.27], [-0.01, 5.08, 37.27], [-1.4, 0.33, 36.75], [-0.01, 4.6, 35.43], [-0.01, 2.81, 34.91], [-1.4, 5.76, 34.91], [-0.01, 1.03, 34.35], [-1.39, 5.29, 33.06], [-1.4, 3.49, 32.52], [-0.01, 0.53, 32.5], [-1.4, 1.72, 31.89], [-0.01, 5.91, 30.68], [-0.01, 4.61, 29.16], [-1.44, 1.09, 30.1], [-0.01, 1.74, 29.01], [-4.19, 1.08, 47.22], [-4.18, 5.19, 46.74], [-2.79, 2.07, 46.66], [-4.19, 3.36, 46.32], [-2.79, 1.82, 44.82], [-2.79, 0.02, 44.35], [-4.19, 2.99, 44.38], [-2.79, 4.15, 43.88], [-4.18, 2.54, 42.51], [-4.18, 0.75, 42.01], [-2.79, 3.7, 42.01], [-4.18, 4.86, 41.49], [-2.79, 3.23, 40.16], [-2.79, 1.44, 39.64], [-4.18, 4.39, 39.64], [-2.79, 5.55, 39.12], [-4.18, 3.92, 37.79], [-4.18, 2.12, 37.27], [-2.79, 5.08, 37.27], [-4.18, 0.33, 36.75], [-2.79, 4.6, 35.43], [-2.79, 2.81, 34.91], [-4.18, 5.76, 34.91], [-2.78, 1.02, 34.38], [-4.19, 5.28, 33.08], [-4.18, 3.49, 32.56], [-2.78, 0.52, 32.57], [-4.18, 1.7, 32.02], [-2.79, 5.86, 30.81], [-2.94, 4.47, 29.48], [-4.19, 1.05, 30.31], [-2.92, 1.86, 29.28]], "relaxed_positions_A": [[-4.18, 0.16, 6.54], [-8.35, 3.34, 7.33], [-2.09, 4.47, 6.79], [-2.09, 2.92, 8.99], [-2.08, 5.86, 8.9], [-8.35, 1.43, 8.93], [-4.18, 0.01, 11.03], [-4.18, 2.97, 11.02], [-2.09, 4.44, 11.04], [-2.09, 2.95, 13.11], [-2.09, 0.0, 13.11], [-4.18, 1.48, 13.11], [0.0, 5.91, 15.19], [-4.18, 2.95, 15.19], [-2.09, 4.43, 15.19], [-2.09, 2.95, 17.28], [-2.09, 0.0, 17.28], [-4.18, 1.48, 17.28], [-4.18, 0.0, 19.37], [0.0, 2.95, 19.37], [-2.09, 4.43, 19.37], [-2.09, 2.95, 21.46], [-2.09, 5.91, 21.46], [0.0, 1.48, 21.46], [-4.18, 0.04, 23.6], [-4.18, 2.94, 23.59], [-2.12, 4.43, 23.54], [-2.09, 2.96, 25.64], [-2.06, 0.02, 25.6], [-4.18, 1.49, 25.81], [-4.18, 5.42, 27.44], [-4.18, 2.66, 28.17], [-1.81, 4.46, 27.64], [-8.35, 0.16, 6.54], [-4.18, 3.34, 7.33], [-6.27, 4.47, 6.79], [-6.27, 2.92, 8.99], [-6.26, 5.86, 8.9], [-4.17, 1.43, 8.93], [-8.36, 0.01, 11.03], [-8.35, 2.97, 11.02], [-6.27, 4.44, 11.04], [-6.27, 2.95, 13.11], [-6.27, 0.0, 13.11], [0.0, 1.48, 13.11], [-4.18, 5.91, 15.19], [0.0, 2.95, 15.19], [-6.27, 4.43, 15.19], [-6.27, 2.95, 17.28], [-6.27, 0.0, 17.28], [0.0, 1.48, 17.28], [0.0, 0.0, 19.37], [-4.18, 2.95, 19.37], [-6.27, 4.43, 19.37], [-6.27, 2.95, 21.46], [-6.27, 5.91, 21.46], [-4.18, 1.48, 21.46], [-0.0, 5.87, 23.49], [-0.0, 3.0, 23.5], [-6.24, 4.43, 23.54], [-6.27, 2.96, 25.63], [-6.3, 0.02, 25.6], [-0.0, 1.47, 25.48], [-8.36, 0.35, 27.6], [-0.01, 2.83, 27.56], [-6.55, 4.45, 27.64], [-6.97, 1.08, 47.25], [-6.97, 5.19, 46.77], [-5.58, 2.07, 46.68], [-6.97, 3.36, 46.35], [-5.58, 1.82, 44.84], [-5.58, 0.02, 44.38], [-6.97, 3.0, 44.4], [-5.58, 4.15, 43.9], [-6.97, 2.54, 42.54], [-6.97, 0.75, 42.03], [-5.58, 3.7, 42.03], [-6.97, 4.86, 41.51], [-5.58, 3.23, 40.19], [-5.58, 1.44, 39.67], [-6.97, 4.39, 39.67], [-5.58, 5.55, 39.15], [-6.97, 3.92, 37.82], [-6.97, 2.12, 37.3], [-5.58, 5.08, 37.3], [-6.97, 0.33, 36.78], [-5.58, 4.6, 35.45], [-5.58, 2.81, 34.93], [-6.97, 5.76, 34.93], [-5.58, 1.02, 34.41], [-6.98, 5.28, 33.1], [-6.97, 3.48, 32.56], [-5.59, 0.51, 32.59], [-6.97, 1.72, 31.93], [-5.58, 5.85, 30.84], [-5.43, 4.43, 29.53], [-6.93, 1.07, 30.12], [-5.45, 1.84, 29.3], [-1.4, 1.08, 47.25], [-1.4, 5.19, 46.77], [-0.01, 2.07, 46.68], [-1.4, 3.36, 46.35], [-0.01, 1.82, 44.84], [-0.0, 0.02, 44.38], [-1.4, 3.0, 44.4], [-0.01, 4.15, 43.9], [-1.4, 2.54, 42.54], [-1.4, 0.75, 42.03], [-0.01, 3.7, 42.03], [-1.4, 4.86, 41.51], [-0.01, 3.23, 40.19], [-0.01, 1.44, 39.67], [-1.4, 4.39, 39.67], [-0.01, 5.55, 39.15], [-1.4, 3.92, 37.82], [-1.4, 2.12, 37.3], [-0.01, 5.08, 37.3], [-1.4, 0.33, 36.78], [-0.01, 4.6, 35.45], [-0.01, 2.81, 34.93], [-1.4, 5.76, 34.93], [-0.01, 1.03, 34.38], [-1.39, 5.28, 33.1], [-1.4, 3.48, 32.56], [-0.01, 0.52, 32.52], [-1.4, 1.72, 31.93], [-0.01, 5.91, 30.72], [0.0, 4.62, 29.2], [-1.44, 1.07, 30.12], [-0.0, 1.74, 29.05], [-4.18, 1.08, 47.25], [-4.18, 5.19, 46.77], [-2.79, 2.07, 46.68], [-4.18, 3.36, 46.35], [-2.79, 1.82, 44.84], [-2.79, 0.02, 44.38], [-4.18, 3.0, 44.4], [-2.79, 4.15, 43.9], [-4.18, 2.54, 42.54], [-4.18, 0.75, 42.03], [-2.79, 3.7, 42.03], [-4.18, 4.86, 41.51], [-2.79, 3.23, 40.19], [-2.79, 1.44, 39.67], [-4.18, 4.39, 39.67], [-2.79, 5.55, 39.15], [-4.18, 3.92, 37.82], [-4.18, 2.12, 37.3], [-2.79, 5.08, 37.3], [-4.18, 0.33, 36.78], [-2.79, 4.6, 35.45], [-2.79, 2.81, 34.93], [-4.18, 5.76, 34.93], [-2.78, 1.02, 34.41], [-4.18, 5.27, 33.12], [-4.18, 3.48, 32.6], [-2.77, 0.51, 32.59], [-4.18, 1.7, 32.05], [-2.79, 5.85, 30.84], [-2.94, 4.43, 29.53], [-4.18, 1.03, 30.33], [-2.92, 1.84, 29.3]], "largest_force_eV_per_A": 0.069}, "notes_on_the_results": {"warnings": ["The crystals have begun to react or mix, and the values include that. These atoms have lost at least half of their shortest bonds to their own crystal, and are bonded to the other: 2 Cu of CuAlO₂ (from O to Si) and 1 Cu of CuAlO₂ (from O to Li)."]}, "run_times": ["structure search with the learned potential PET-MAD and D3 (162 atoms): 286 s on 16 vCPUs (AMD EPYC).", "r²SCAN+rVV10 potentials and edges of a bulk crystal in our DFT code, 2 runs (3 to 4 atoms): 5 to 9 s each on 16 vCPUs (AMD EPYC, Intel Xeon).", "HSE06 band edges of a bulk crystal in our DFT code, 2 runs (3 to 4 atoms): 5 to 6 s each on 16 vCPUs (AMD EPYC).", "r²SCAN+rVV10 relaxation of a slab in our DFT code, 3 runs (66 to 162 atoms): 58 to 376 s each on 16 vCPUs (Intel Xeon).", "r²SCAN+rVV10 single point of a slab in our DFT code, 3 runs (66 to 162 atoms): 64 to 310 s each on 16 vCPUs (Intel Xeon)."]}